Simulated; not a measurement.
{"subject": "Segregation of Zn to the Σ9 (114)[1-10] symmetric tilt boundary of Rh (fcc)", "series": ["Guests at the Σ9 (114)[1-10] symmetric tilt boundary of Rh (fcc), in which the guest changes", "Zn at the grain boundaries of Rh (fcc), in which the boundary changes", "Zn at the Σ9 (114)[1-10] symmetric tilt boundary of fcc metals, in which the host changes"], "method": "Plane-wave PAW r²SCAN, at a cutoff of 450 eV, with no spin–orbit coupling, zero-point energy or entropy. The periodic cell has 216 sites and one guest for every 1.23 nm² of the boundary, 10.7 Å from its images. Its size is fixed, and its second boundary, whose atoms are held, is 12.3 Å away. The learned potential PET-MAD proposed forms at the boundary from 23 starts. r²SCAN relaxed 6 of those forms, mostly the likeliest to be lowest. The perfect crystal, in a cell of 108 sites, was searched likewise. The starts had the guest both on sites and in holes, and an atom that it replaces goes to the perfect crystal. A guest beside a vacancy wasn't tried, and a large one may lie lower there. Relaxations ran to 0.015 eV/Å, looser than the program's default, on 4 k-points with a Gaussian smearing of 0.25 eV. Each energy is a single point on 20 k-points, at a smearing of 0.15 eV, with a search for lower electronic states, extrapolated to no smearing. In those the program solves a few k-points and interpolates to the rest, which isn't its default, and the search's trials take a coarser mesh. The other cells' meshes are about as dense. The other methods are such single points on r²SCAN's lowest structures, scaled to their own volume of Rh: PBEsol (360 eV, lengths × 0.9943) and RPBE (360 eV, lengths × 1.0142). Neighbours are an element's atoms up to 1.25 times as far as its nearest. A segregation energy is a form's energy less that of the guest's lowest form in the perfect crystal, so a negative one means that the boundary binds it. Whether the guest would dissolve or precipitate isn't tested.", "known_errors": "In our tests on 14 cases in metals, twice the area moved the lowest segregation energy by 0.04 eV on average (6% of the mean size, and at most 0.20 eV), and the change in the work of separation by 0.05 eV on average (5% of the mean size, and at most 0.39 eV). Harder searches on other potentials found a form over 0.05 eV lower, in the bulk or at the boundary, in none of 40 random cases, and on the faces in 1 of 40.", "lab_check": "This sort missed its lab check, of segregation energies in metals. Differences between guests' enthalpies in one metal were off by 0.43 eV, or 139% of their measured size. The median of three of our higher-energy boundaries stood for a polycrystal. Ours is the lowest site's energy at 0 K, while a measurement is made hot, and averages over many sites.", "clean_boundary": {"method": "r²SCAN", "crystal": "fcc", "sigma": 9, "disorientation_deg": 38.94, "energy_J_m2": 1.258, "excess_volume_A": 0.16, "work_of_separation_J_m2": 4.35, "roomiest_hole_radius_A": 2.01, "roomiest_hole_radius_in_the_bulk_A": 1.9, "repeat_in_coincidence_cells": 1, "found_by": "A search of 1,774 trials on interatomic potentials, ranked by the learned PET-MAD, varied the grains' slide, the boundary's number of atoms and its repeat, at the crystal's composition. r²SCAN relaxed the lowest candidates, and this is the lowest of those that ended soundly, or the simplest that ties with it. Another form lies within 3% of its energy."}, "in_the_perfect_crystal": [{"form": "in place of Rh", "r²SCAN": {"site_without_the_guest": {"neighbours": "12 Rh at a mean 2.69 Å", "Voronoi_volume_A3": 13.7}, "guest_to_neighbours_A": {"Rh": [2.69, 2.69, 2.69, 2.69, 2.69, 2.69, 2.69, 2.69, 2.69, 2.69, 2.69, 2.69]}, "guest_Voronoi_volume_A3": 13.7, "largest_move_of_the_host_A": 0.01, "guest_Bader_charge_e": 0.52}}], "at_the_boundary": [{"form": "in place of Rh, 2.2 Å from the plane (the roomiest site)", "such_places_per_nm2": 6.53, "r²SCAN": {"site_without_the_guest": {"neighbours": "13 Rh at a mean 2.81 Å", "Voronoi_volume_A3": 15.2}, "guest_to_neighbours_A": {"Rh": [2.67, 2.67, 2.74, 2.78, 2.82, 2.82, 2.84, 2.84, 2.86, 2.86, 2.86, 2.86, 2.99]}, "guest_Voronoi_volume_A3": 15.3, "largest_move_of_the_host_A": 0.04, "guest_Bader_charge_e": 0.54, "segregation_energy_eV": -0.28}}, {"form": "in place of Rh, on the plane", "such_places_per_nm2": 6.53, "r²SCAN": {"site_without_the_guest": {"neighbours": "12 Rh at a mean 2.71 Å", "Voronoi_volume_A3": 14.0}, "guest_to_neighbours_A": {"Rh": [2.55, 2.55, 2.6, 2.6, 2.69, 2.69, 2.72, 2.72, 2.84, 2.84, 2.88, 2.88]}, "guest_Voronoi_volume_A3": 14.0, "largest_move_of_the_host_A": 0.04, "guest_Bader_charge_e": 0.5, "segregation_energy_eV": -0.23}}, {"form": "in place of Rh, 1.1 Å from the plane", "such_places_per_nm2": 6.53, "r²SCAN": {"site_without_the_guest": {"neighbours": "12 Rh at a mean 2.72 Å", "Voronoi_volume_A3": 14.1}, "guest_to_neighbours_A": {"Rh": [2.56, 2.56, 2.59, 2.64, 2.64, 2.69, 2.69, 2.81, 2.81, 2.9, 2.9, 2.95]}, "guest_Voronoi_volume_A3": 14.2, "largest_move_of_the_host_A": 0.04, "guest_Bader_charge_e": 0.52, "segregation_energy_eV": -0.2}}, {"form": "in place of Rh, 0.7 Å from the plane", "such_places_per_nm2": 6.53, "r²SCAN": {"site_without_the_guest": {"neighbours": "11 Rh at a mean 2.67 Å", "Voronoi_volume_A3": 13.9}, "guest_to_neighbours_A": {"Rh": [2.56, 2.56, 2.59, 2.6, 2.6, 2.61, 2.7, 2.7, 2.72, 2.72, 2.98]}, "guest_Voronoi_volume_A3": 13.9, "largest_move_of_the_host_A": 0.04, "guest_Bader_charge_e": 0.5, "segregation_energy_eV": -0.17}}, {"form": "in place of Rh, 2.2 Å from the plane", "such_places_per_nm2": 6.53, "r²SCAN": {"site_without_the_guest": {"neighbours": "11 Rh at a mean 2.65 Å", "Voronoi_volume_A3": 13.7}, "guest_to_neighbours_A": {"Rh": [2.57, 2.61, 2.61, 2.63, 2.63, 2.65, 2.65, 2.67, 2.67, 2.71, 2.71]}, "guest_Voronoi_volume_A3": 13.7, "largest_move_of_the_host_A": 0.03, "guest_Bader_charge_e": 0.5, "segregation_energy_eV": -0.15}}, {"form": "in place of Rh, 3.2 Å from the plane (the tightest site)", "such_places_per_nm2": 6.53, "r²SCAN": {"site_without_the_guest": {"neighbours": "11 Rh at a mean 2.64 Å", "Voronoi_volume_A3": 13.6}, "guest_to_neighbours_A": {"Rh": [2.56, 2.62, 2.62, 2.62, 2.62, 2.63, 2.63, 2.63, 2.67, 2.72, 2.72]}, "guest_Voronoi_volume_A3": 13.6, "largest_move_of_the_host_A": 0.03, "guest_Bader_charge_e": 0.49, "segregation_energy_eV": -0.09}}], "lowest_form": {"segregation_energy_eV": {"r²SCAN": -0.28, "PBEsol": -0.28, "RPBE": -0.29}, "agreement": "The methods agree on the sign. In r²SCAN, PBEsol and RPBE the boundary binds the guest. They span 0.01 eV, or 3% of the largest."}, "cohesion": {"method": "The cell is parted at the weakest cut that was found for the clean boundary (others may be as weak) by 13 Å of vacuum, with a dipole correction, and relaxed. The change in the work of separation is the guest's energy on the faces less that in its lowest form at the boundary (Rice and Wang's measure), so a positive one strengthens it and a negative one embrittles it. This is ideal brittle parting, with no plasticity, and it matters only as far as the guest gathers there. r²SCAN relaxed 7 of the potential's forms on the faces.", "lab_check": "This sort passed its lab check, of the sign of a guest's effect on cohesion in metals. Most of those measurements are loose, and the size of the change is unchecked.", "doubts": ["Some of these results are doubtful; see the notes after them."], "with_the_guest_in_its_lowest_form_on_or_just_under_either_face": {"form": "in place of Rh, in the outermost plane of a face", "r²SCAN": {"site_without_the_guest": {"neighbours": "7 Rh at a mean 2.66 Å"}, "guest_to_neighbours_A": {"Rh": [2.57, 2.57, 2.67, 2.67, 2.72, 2.72, 2.92]}, "largest_move_of_the_host_A": 0.05, "guest_Bader_charge_e": 0.33, "change_in_work_function_eV": -0.05, "segregation_energy_eV": -0.82}, "change_in_work_of_separation_eV_per_guest": {"r²SCAN": -0.54, "PBEsol": -0.68, "RPBE": -0.51}, "at_this_coverage": {"r²SCAN": {"J_m2": -0.07, "percent_of_the_clean_work": -1.6}}, "agreement": "The methods agree on the sign. In r²SCAN, PBEsol and RPBE it lowers the work of separation of the boundary. They span 0.17 eV, or 25% of the largest."}, "with_the_guest_left_where_that_cut_finds_it": {"form": "in place of Rh, 1.1 Å beneath the outermost plane of a face, though open to the vacuum", "r²SCAN": {"site_without_the_guest": {"neighbours": "10 Rh at a mean 2.68 Å"}, "guest_to_neighbours_A": {"Rh": [2.6, 2.61, 2.62, 2.69, 2.69, 2.71, 2.71, 2.77, 2.79, 2.79]}, "largest_move_of_the_host_A": 0.06, "guest_Bader_charge_e": 0.48, "change_in_work_function_eV": -0.04, "segregation_energy_eV": -0.33}, "change_in_work_of_separation_eV_per_guest": {"r²SCAN": -0.05, "PBEsol": -0.06, "RPBE": -0.03}, "at_this_coverage": {"r²SCAN": {"J_m2": -0.01, "percent_of_the_clean_work": -0.2}}, "agreement": "In PBEsol it lowers the work of this parting, which isn't the easiest. In r²SCAN and RPBE the value is within 0.05 eV of zero. They span 0.03 eV, or 50% of the largest."}, "notes_on_the_results": {"doubts": ["In r²SCAN, on the faces, the cell without the guest is magnetic, which may be an artefact.", "So its faces are metastable, and the value of a guest that disturbs them is unsure by up to about 0.5 eV."]}}, "structure": {"about": "The lowest form at the boundary, relaxed in r²SCAN, in Å, from the guest outwards. The boundary is normal to z.", "cell": [[10.75, 0.0, 0.0], [5.375, 11.402, 0.0], [0.0, 0.0, 24.504]], "atoms": "Zn 0.00 0.00 0.00; Rh -2.67 0.00 0.02; Rh 2.67 0.00 0.02; Rh 0.00 -2.49 -1.16; Rh 0.00 2.74 0.48; Rh 1.34 1.86 -1.64; Rh -1.34 1.86 -1.64; Rh -1.34 -2.22 1.15; Rh 1.34 -2.22 1.15; Rh 1.34 1.30 2.16; Rh -1.34 1.29 2.16; Rh 1.35 -0.60 -2.45; Rh -1.35 -0.60 -2.45; Rh 0.00 -0.85 2.87; Rh 2.68 -2.48 -1.15; Rh -2.68 -2.48 -1.15; Rh -2.68 2.74 0.48; Rh 2.68 2.74 0.48; Rh 2.69 -0.85 2.87; Rh -2.69 -0.85 2.87; Rh 0.00 1.27 -3.91; Rh 0.00 1.21 4.46; Rh -1.34 -4.50 -0.02; Rh 1.34 -4.50 -0.02; Rh 4.03 1.86 -1.63; Rh -4.03 1.86 -1.64; Rh 4.03 -2.21 1.14; Rh -4.03 -2.21 1.14; Rh -4.03 -0.60 -2.44; Rh 4.03 -0.60 -2.44; Rh 4.03 1.30 2.16; Rh -4.03 1.30 2.16; Rh 1.34 4.47 -0.98; Rh -1.34 4.47 -0.98; Rh 1.34 -3.10 -3.41; Rh -1.34 -3.10 -3.41; Rh 0.00 3.50 3.29; Rh 0.00 -1.20 -4.71; Rh 0.00 3.75 -3.11; Rh 2.69 1.28 -3.92; Rh -2.69 1.28 -3.92; Rh 0.00 -4.44 2.29; Rh 1.34 -2.95 3.93; Rh -1.35 -2.95 3.93; Rh 1.34 4.84 1.55; Rh -1.35 4.84 1.55; Rh -2.69 1.21 4.46; Rh 2.69 1.21 4.46; Rh 5.38 0.00 -0.01; Rh 0.00 -5.05 -2.23; Rh 2.69 3.52 3.30; Rh -2.69 3.52 3.30; Rh 0.00 -1.23 5.41; Rh 2.69 -1.20 -4.72; Rh -2.69 -1.20 -4.72; Rh 2.69 3.75 -3.12; Rh -2.69 3.75 -3.12; Rh 2.69 -4.44 2.29; Rh -2.69 -4.44 2.29; Rh -5.38 -2.49 -1.15; Rh -4.03 -4.49 -0.02; Rh 5.37 2.74 0.48; Rh 4.03 4.46 -0.99; Rh -4.03 -3.10 -3.41; Rh 2.68 -5.03 -2.23; Rh -2.68 -5.03 -2.23; Rh -5.38 -0.84 2.86; Rh 2.69 -1.23 5.41; Rh -2.69 -1.23 5.41; Rh -4.03 -2.94 3.93; Rh 1.34 0.69 -6.19; Rh -1.34 0.69 -6.20; Rh 1.34 3.15 -5.39; Rh -1.34 3.15 -5.39; Rh 4.03 4.84 1.55; Rh 1.34 3.21 5.59; Rh -1.34 3.21 5.59; Rh 0.00 -3.81 -5.59; Rh 5.37 1.28 -3.91; Rh 1.34 0.67 6.66; Rh -1.34 0.67 6.66; Rh 5.37 1.21 4.46; Rh 0.00 -3.84 6.05; Rh 5.37 3.51 3.30; Rh 1.34 -1.91 -6.84; Rh -1.34 -1.91 -6.84; Rh -5.37 -1.20 -4.71; Rh 5.37 3.75 -3.12; Rh 2.69 -3.81 -5.60; Rh -2.69 -3.81 -5.60; Rh 1.34 5.65 -4.41; Rh -1.34 5.65 -4.41; Rh -5.38 -4.42 2.28; Rh -1.34 -5.69 4.45; Rh 1.34 -5.69 4.45; Rh 4.03 0.70 -6.20; Rh -4.03 0.70 -6.20; Rh 4.03 3.15 -5.39; Rh 4.03 3.21 5.59; Rh -2.69 -3.83 6.06; Rh 2.69 -3.83 6.06; Rh -5.37 -5.04 -2.23; Rh -5.38 -1.23 5.41; Rh 4.03 0.67 6.66; Rh -4.03 0.67 6.66; Rh 1.34 -1.95 7.54; Rh -1.35 -1.95 7.54; Rh -6.72 -4.49 -0.02; Rh 6.72 4.46 -0.99; Rh -6.72 -3.10 -3.41; Rh 4.03 -1.91 -6.84; Rh -4.03 -1.91 -6.84; Rh 0.00 2.55 -7.81; Rh 4.03 5.65 -4.41; Rh 0.00 2.61 7.84; Rh -4.03 -5.69 4.44; Rh 0.00 -0.20 -8.31; Rh -6.72 -2.94 3.93; Rh 0.00 5.05 -6.67; Rh 6.72 4.84 1.55; Rh 0.00 5.11 6.86; Rh -5.38 -3.81 -5.59; Rh -2.69 2.55 -7.81; Rh 2.69 2.55 -7.81; Rh -2.69 2.61 7.84; Rh 2.69 2.61 7.84; Rh 2.69 -0.20 -8.31; Rh -2.69 -0.20 -8.31; Rh 4.03 -1.95 7.54; Rh -4.03 -1.95 7.54; Rh 2.69 5.05 -6.67; Rh -2.69 5.05 -6.67; Rh 0.00 -0.05 8.84; Rh -5.37 -3.83 6.06; Rh 2.69 5.11 6.87; Rh -2.69 5.11 6.87; Rh 1.34 -4.35 -7.80; Rh -1.35 -4.35 -7.80; Rh 6.72 3.15 -5.39; Rh 2.69 -0.05 8.84; Rh -2.69 -0.05 8.84; Rh 6.72 3.21 5.59; Rh 1.34 -4.42 8.34; Rh -1.34 -4.42 8.34; Rh 1.34 -2.29 -9.38; Rh -1.34 -2.29 -9.38; Rh -4.03 -4.35 -7.80; Rh 5.37 2.55 -7.82; Rh 6.72 5.65 -4.41; Rh 5.37 2.61 7.84; Rh -6.72 -5.69 4.45; Rh -5.38 -0.20 -8.31; Rh 5.37 5.05 -6.67; Rh 5.37 5.11 6.87; Rh 0.00 -2.55 9.81; Rh 1.34 1.27 -9.98; Rh -1.34 1.27 -9.98; Rh 1.34 4.76 -8.96; Rh -1.34 4.76 -8.96; Rh -4.03 -4.42 8.34; Rh 1.34 4.51 9.14; Rh -1.34 4.51 9.14; Rh 1.34 1.89 10.02; Rh -1.34 1.89 10.02; Rh -5.38 -0.05 8.84; Rh 4.03 -2.29 -9.38; Rh -4.03 -2.29 -9.38; Rh 2.69 -2.55 9.81; Rh -2.69 -2.55 9.81; Rh 4.03 1.27 -9.98; Rh -4.03 1.27 -9.98; Rh 4.03 4.76 -8.96; Rh 4.03 4.51 9.14; Rh 4.03 1.89 10.02; Rh -4.03 1.89 10.02; Rh 0.00 -4.43 -10.10; Rh 0.00 -0.94 -11.12; Rh -6.72 -4.35 -7.80; Rh 1.34 -0.65 11.09; Rh -1.34 -0.65 11.09; Rh 0.00 3.41 -10.70; Rh 2.69 -4.43 -10.10; Rh -2.69 -4.43 -10.10; Rh -5.37 -2.55 9.82; Rh 2.69 -0.94 -11.12; Rh -2.69 -0.94 -11.12; Rh 2.69 3.41 -10.70; Rh -2.69 3.41 -10.70; Rh -6.72 -4.42 8.34; Rh 0.00 -5.00 10.62; Rh 4.03 -0.65 11.09; Rh -4.03 -0.65 11.09; Rh 0.00 3.79 11.27; Rh 2.69 -5.00 10.62; Rh -2.69 -5.00 10.62; Rh 6.72 4.76 -8.96; Rh 2.69 3.79 11.27; Rh -2.69 3.79 11.27; Rh 6.72 4.51 9.14; Rh -5.37 -4.43 -10.10; Rh 0.00 1.35 12.23; Rh -5.38 -0.94 -11.12; Rh 5.37 3.41 -10.70; Rh 2.69 1.35 12.23; Rh -2.69 1.35 12.23; Rh 1.34 -3.15 12.24; Rh -1.35 -3.15 12.24; Rh -5.38 -5.00 10.62; Rh 5.37 3.79 11.27; Rh 1.34 5.50 -11.77; Rh -1.34 5.50 -11.77; Rh -4.03 -3.15 12.24; Rh 5.37 1.35 12.23; Rh 4.03 5.50 -11.77; Rh -6.72 -3.15 12.24; Rh 6.72 5.50 -11.77"}, "run_times": ["relaxations with the learned potential PET-MAD, which propose the guest's sites, 3 runs (108 to 216 atoms): 60 to 319 s each on 16 vCPUs (Intel Xeon).", "r²SCAN relaxation, 3 runs (108 to 109 atoms): 100 to 184 s each on 8 vCPUs (AMD EPYC).", "r²SCAN single point, with a search for lower electronic states, in the DFT code, 2 runs (108 to 216 atoms): 33 to 295 s each on one H200.", "r²SCAN single point, with a search for lower electronic states, in the DFT code (108 atoms): 470 s on 16 vCPUs (AMD EPYC).", "PBEsol stresses of the perfect crystal, for its lattice, in the DFT code (1 atoms): 6 s on 16 vCPUs (AMD EPYC).", "PBEsol single point, with a search for lower electronic states, in the DFT code, 2 runs (108 atoms): 144 to 248 s each on 8 vCPUs (AMD EPYC).", "RPBE stresses of the perfect crystal, for its lattice, in the DFT code (1 atoms): 5 s on 16 vCPUs (AMD EPYC).", "RPBE single point, with a search for lower electronic states, in the DFT code, 2 runs (108 atoms): 247 to 381 s each on 8 vCPUs (AMD EPYC).", "r²SCAN relaxation, 8 runs (216 atoms): 232 to 678 s each on 16 vCPUs (AMD EPYC, Intel Xeon).", "r²SCAN single point, with a search for lower electronic states, in the DFT code, 7 runs (216 atoms): 1,147 to 4,087 s each on 32 vCPUs (AMD EPYC, Intel Xeon).", "PBEsol single point, with a search for lower electronic states, in the DFT code, 3 runs (216 atoms): 45 to 57 s each on one H100.", "PBEsol single point, with a search for lower electronic states, in the DFT code, 2 runs (216 atoms): 39 to 53 s each on one H200.", "RPBE single point, with a search for lower electronic states, in the DFT code, 3 runs (216 atoms): 59 to 63 s each on one H100.", "RPBE single point, with a search for lower electronic states, in the DFT code, 2 runs (216 atoms): 44 to 57 s each on one H200.", "r²SCAN relaxation (216 atoms): 58 s on one H200.", "r²SCAN relaxation, 8 runs (216 to 217 atoms): 58 to 117 s each on one H100.", "r²SCAN single point, with a search for lower electronic states, in the DFT code, 3 runs (216 atoms): 346 to 366 s each on one H100."]}